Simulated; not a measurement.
{"material": "Cmc2₁ Rb₂Se₃(010) on I4/mmm Ba₄As₂O(001)", "family": "junctions of semiconductors and insulators", "design": {"substrate": "Ba4As2O", "film": "Rb2Se3", "fit": 1}, "method": "One abrupt interface between two stoichiometric slabs in vacuum, at 0 K, with the film strained to the substrate. Indices are on the axes of each space group's standard setting. Each crystal was relaxed beforehand in r²SCAN+rVV10 in VASP. The learned potential PET-MAD ranked its faces and endings, and with D3 chose the arrangement, and but for magnetic metals and some other magnets set the film's thinning and inner displacements and each slab's far face, which DFT holds as they are. r²SCAN+rVV10 in our DFT code (PAW, 480 eV, dipole correction) relaxed up to 6 Å on each side of the interface, and the same atoms of each slab alone, for up to three pairs of endings. The values are those of the pair with the highest work of separation less the cost of its two cuts, which is the potential's less what the bare slabs gain in DFT. Band edges are those of the unstrained bulk crystals in HSE06, plus any spin–orbit shift from r²SCAN in VASP, lined up by the atoms' potentials in each slab's middle, and followed to the interface along any field there.", "check_against_measurements": {"summary": "The valence offsets were compared with published measurements on 103 pairs, whatever face was measured, and the conduction offsets on 40, many of them derived from measured gaps. They were 0.91 and 0.93 eV off (root mean square). Half of the valence offsets were within 0.38 eV, but 19 missed by over 1 eV, and the worst by 3.9 eV. Sorted afterwards, those with a face that is said to be made neutral by a partly filled plane, or with a warning of a field, did no better than predicting no change, and those with a gap of over 6 eV were about 1.2 eV off. The work and the dipole are unchecked. About a fifth of the library was added after this comparison: most of its magnets, ordered alloys and semimetals, every crystal of over 24 atoms, and those with Pr, Nd or a noble gas.", "properties": {"valence offset": {"bar": "missed, with a mean error in a change of 0.92 eV, against a bar of 0.35 and 1.76 for predicting no change", "least_change_taken_as_resolved": "0.95 eV"}, "conduction offset": {"bar": "missed, with a mean error in a change of 0.70 eV, against a bar of 0.35 and 1.42 for predicting no change", "least_change_taken_as_resolved": "0.95 eV"}}}, "known_limit": "Our DFT code often warns that a k-mesh, which is shifted off Γ, lacks the crystal's symmetry. For 107 bulk crystals with that warning, the HSE06 gaps were within 0.1 eV of VASP's. Its effect on the slabs is untested.", "warnings": ["Nothing tests how far the two crystals would react in time, or whether this interface could be grown. Other faces, endings or oxygen contents can give very different values."], "caution": "Some of these results are doubtful; see the notes after them.", "substrate": {"formula": "Ba4As2O", "space_group": "I4/mmm", "lattice_lengths_A": [5.136, 5.136, 17.242], "face": "(001)", "cells_in_the_ending": 1, "outer_planes_before_relaxing": "Ba, As at 0.7 Å", "on_the_relaxed_bare_face": "each element's outermost atom lies at a depth of 0.0 Å for Ba, 0.7 Å for As and 2.5 Å for O", "hse06_gap_eV": 1.13, "r2scan_rvv10_gap_without_spin_orbit_coupling_eV": 0.94, "spin_orbit_coupling_included": true, "bare_ionisation_energy_eV": 3.28, "bare_electron_affinity_eV": 2.15}, "film": {"formula": "Rb2Se3", "space_group": "Cmc2_1", "lattice_lengths_A": [7.808, 10.818, 7.88], "face": "(010)", "cells_in_the_ending": 1, "outer_planes_before_relaxing": "Rb₂, Se₂ at 0.9 Å, Se at 1.5 Å, Se at 2.3 Å", "on_the_relaxed_bare_face": "each element's outermost atom lies at a depth of 0.0 Å for Rb and 0.7 Å for Se", "note": "The lattice lengths are the unstrained crystal's, and the bare levels the strained film's.", "hse06_gap_eV": 1.54, "r2scan_rvv10_gap_without_spin_orbit_coupling_eV": 0.94, "spin_orbit_coupling_included": true, "bare_ionisation_energy_eV": 3.74, "bare_electron_affinity_eV": 2.19}, "fit": "2 cells of Rb₂Se₃(010) on 5 of Ba₄As₂O(001), with [101] along [2-10], in 131.9 Å² and 205 atoms; the film is strained by +4.0% and +3.0% in the plane and −2.2% along its normal", "values": {"valence_offset_eV": -1.28, "conduction_offset_eV": -0.86, "work_of_separation_J_per_m2": 0.53, "shortest_distance_across_A": 2.45, "interface_dipole_eV": -0.82, "alignment": "staggered (type II), with the lower conduction edge in Rb₂Se₃ and the higher valence edge in Ba₄As₂O"}, "standard_errors": {"valence_offset_eV": 0.2, "conduction_offset_eV": 0.2, "interface_dipole_eV": 0.2}, "definitions": {"valence_offset_eV": "The film's valence edge less the substrate's.", "conduction_offset_eV": "The film's conduction edge less the substrate's.", "work_of_separation_J_per_m2": "The energy to part the interface into two relaxed slabs, with the film still strained.", "shortest_distance_across_A": "The shortest distance between an atom of the substrate and one of the film.", "interface_dipole_eV": "How far joining raises the film's levels against the substrate's, from where a common vacuum level puts them.", "standard_errors": "Rough allowances for tied endings, a field in a slab, charge in r²SCAN's bands or a semimetal's gap on the k-mesh. They aren't statistical, and leave out the method's own error."}, "search": ["the learned potential PET-MAD, with D3's dispersion, relaxed 32 placings, and has a work of separation of 0.60 J/m² for this one", "Ba₄As₂O ends, before relaxing and in one cell of its face, in Ba, As at 0.7 Å", "Rb₂Se₃ ends, before relaxing and in one cell of its face, in Rb₂, Se₂ at 0.9 Å, Se at 1.5 Å, Se at 2.3 Å"], "other_endings": [], "bonding": "shortest distance across 2.45 Å (Se–As, the film's atom first); contacts within 1.17 times their covalent radii and 0.7 Å of both atoms' shortest: Se–As 0.8 per nm² at 2.45 Å, Se–Ba 5.3 per nm² at 3.21–3.57 Å, Rb–Ba 3.8 per nm² at 3.56–3.97 Å, Rb–As 3.0 per nm² at 3.57–3.73 Å", "structure": {"cell_A": [[5.136, 10.272, 0.0], [-10.272, 5.136, 0.0], [0.0, 0.0, 64.0]], "symbols": "Ba As Ba Ba O As Ba Ba As Ba Ba O As Ba Ba As Ba Ba O As Ba Ba As Ba Ba O As Ba Ba As Ba Ba O As Ba Ba As Ba Ba O As Ba Ba As Ba Ba O As Ba Ba As Ba Ba O As Ba Ba As Ba Ba O As Ba Ba As Ba Ba O As Ba Ba As Ba Ba O As Ba Ba As Ba Ba O As Ba Ba As Ba Ba O As Ba Ba As Ba Ba O As Ba Ba As Ba Ba O As Ba Rb Rb Se Se Se Se Se Se Rb Rb Rb Rb Se Se Se Se Se Se Rb Rb Rb Rb Se Se Se Se Se Se Rb Rb Rb Rb Se Se Se Se Se Se Rb Rb Rb Rb Se Se Se Se Se Se Rb Rb Rb Rb Se Se Se Se Se Se Rb Rb Rb Rb Se Se Se Se Se Se Rb Rb Rb Rb Se Se Se Se Se Se Rb Rb Rb Rb Se Se Se Se Se Se Rb Rb Rb Rb Se Se Se Se Se Se Rb Rb", "substrate_atoms": 105, "positions_from_the_learned_potential_A": [[-5.13, 5.15, 6.78], [-2.57, 7.7, 7.52], [-2.57, 5.14, 9.76], [-5.14, 7.71, 9.76], [-5.13, 5.14, 9.35], [-2.57, 7.7, 12.25], [-5.14, 5.14, 12.93], [-2.57, 7.7, 15.51], [-5.14, 5.14, 16.19], [-5.14, 7.7, 18.53], [-2.57, 5.14, 18.53], [-2.57, 7.7, 18.53], [-5.14, 5.14, 20.88], [-2.57, 7.7, 21.55], [-5.14, 5.14, 24.14], [-2.57, 7.7, 24.81], [-2.63, 5.12, 27.26], [-5.05, 7.8, 27.23], [-5.2, 5.2, 27.55], [-2.37, 7.63, 29.51], [-5.62, 5.38, 30.2], [-5.13, 10.29, 6.78], [-2.57, 12.84, 7.52], [-2.57, 10.27, 9.76], [-5.14, 12.85, 9.76], [-5.13, 10.28, 9.35], [-2.57, 12.84, 12.25], [-5.14, 10.27, 12.93], [-2.57, 12.84, 15.51], [-5.14, 10.27, 16.19], [-5.14, 12.84, 18.53], [-2.57, 10.27, 18.53], [-2.57, 12.84, 18.53], [-5.14, 10.27, 20.88], [-2.57, 12.84, 21.55], [-5.14, 10.27, 24.14], [-2.57, 12.84, 24.81], [-2.52, 10.37, 27.12], [-5.1, 12.84, 27.54], [-5.08, 10.33, 26.77], [-2.43, 12.88, 29.66], [-3.62, 10.12, 31.0], [0.0, 0.01, 6.78], [-7.71, 7.7, 7.52], [-7.71, 5.14, 9.76], [-0.0, 2.57, 9.76], [-10.27, 5.14, 9.35], [-7.7, 7.7, 12.25], [0.0, 0.0, 12.93], [-7.7, 7.7, 15.51], [0.0, 0.0, 16.19], [0.0, 2.57, 18.53], [-7.7, 5.14, 18.53], [-7.7, 7.7, 18.53], [0.0, 0.0, 20.88], [-7.7, 7.7, 21.55], [0.0, 0.0, 24.14], [-7.7, 7.7, 24.81], [-7.74, 5.02, 27.05], [-0.06, 2.51, 26.99], [-5.17, 15.34, 26.79], [-7.84, 7.68, 29.22], [-0.33, 0.73, 30.75], [0.0, 5.15, 6.78], [2.56, 7.7, 7.52], [2.57, 5.14, 9.76], [-0.0, 7.71, 9.76], [0.0, 5.14, 9.35], [2.57, 7.7, 12.25], [0.0, 5.14, 12.93], [2.57, 7.7, 15.51], [0.0, 5.14, 16.19], [0.0, 7.7, 18.53], [2.57, 5.14, 18.53], [2.57, 7.7, 18.53], [0.0, 5.14, 20.88], [2.57, 7.7, 21.55], [0.0, 5.14, 24.14], [2.57, 7.7, 24.81], [-7.62, 10.38, 27.16], [-0.04, 7.72, 27.16], [0.0, 5.09, 27.42], [2.49, 7.62, 29.51], [0.05, 4.95, 29.98], [0.0, 10.29, 6.78], [-2.57, 2.57, 7.52], [2.57, 10.27, 9.76], [-5.14, 2.57, 9.76], [0.0, 10.28, 9.35], [-2.57, 2.57, 12.25], [0.0, 10.27, 12.93], [-2.57, 2.57, 15.51], [0.0, 10.27, 16.19], [-5.14, 2.57, 18.53], [2.57, 10.27, 18.53], [-2.57, 2.57, 18.53], [0.0, 10.27, 20.88], [-2.57, 2.57, 21.55], [0.0, 10.27, 24.14], [-2.57, 2.57, 24.81], [2.58, 10.18, 27.16], [0.06, 12.79, 27.44], [0.02, 10.28, 26.76], [-2.56, 2.62, 29.51], [0.58, 9.79, 30.78], [-4.99, 15.25, 57.22], [-7.16, 8.93, 57.1], [-3.67, 4.46, 56.48], [0.45, 5.85, 56.46], [1.82, 7.74, 55.98], [-0.76, 2.6, 55.24], [3.0, 10.97, 54.73], [-8.8, 7.04, 54.72], [-1.93, 6.05, 53.94], [-7.64, 10.37, 53.65], [-6.34, 6.48, 52.13], [-0.65, 2.25, 51.86], [0.16, 5.77, 51.19], [-3.41, 4.54, 51.18], [-2.06, 6.45, 50.65], [-7.2, 9.02, 49.9], [-8.54, 7.11, 49.37], [2.73, 10.91, 49.36], [1.92, 7.39, 48.7], [-1.21, 3.91, 48.42], [-10.19, 5.2, 46.84], [-7.07, 8.67, 46.57], [-3.69, 4.48, 45.9], [0.45, 5.82, 45.89], [1.79, 7.74, 45.36], [-0.78, 2.6, 44.61], [3.01, 10.96, 44.09], [-8.83, 7.06, 44.07], [-1.94, 6.1, 43.41], [-7.63, 10.33, 43.13], [-6.34, 6.48, 41.55], [-0.65, 2.25, 41.28], [0.16, 5.77, 40.61], [-3.41, 4.54, 40.6], [-2.06, 6.45, 40.08], [-7.2, 9.02, 39.32], [-8.54, 7.11, 38.8], [2.73, 10.91, 38.78], [1.92, 7.39, 38.12], [-1.21, 3.91, 37.84], [-5.09, 15.31, 36.47], [-7.22, 8.62, 35.96], [-3.63, 4.7, 35.39], [0.36, 5.7, 35.12], [1.74, 7.65, 34.77], [-0.9, 1.82, 33.71], [2.86, 10.17, 33.26], [-7.89, 7.41, 31.61], [-2.15, 6.48, 32.9], [-7.37, 10.74, 32.48], [-2.42, 7.55, 57.22], [0.54, 11.49, 57.1], [-6.24, 12.16, 56.48], [-2.12, 13.55, 56.46], [-5.89, 5.17, 55.98], [-3.33, 10.3, 55.24], [-4.71, 8.41, 54.73], [-1.1, 9.61, 54.72], [-4.5, 13.75, 53.94], [-5.08, 2.66, 53.65], [1.36, 9.05, 52.13], [-3.22, 9.96, 51.86], [-2.4, 13.47, 51.19], [-5.97, 12.24, 51.18], [-4.63, 14.16, 50.65], [0.5, 11.59, 49.9], [-0.84, 9.67, 49.37], [-4.98, 8.34, 49.36], [-5.79, 4.82, 48.7], [-3.77, 11.62, 48.42], [-2.49, 7.77, 46.84], [0.63, 11.24, 46.57], [-6.26, 12.19, 45.9], [-2.12, 13.53, 45.89], [-5.92, 5.17, 45.36], [-3.35, 10.31, 44.61], [-4.69, 8.39, 44.09], [-1.13, 9.62, 44.07], [-4.5, 13.81, 43.41], [-5.06, 2.63, 43.13], [1.36, 9.05, 41.55], [-3.22, 9.96, 41.28], [-2.4, 13.47, 40.61], [-5.97, 12.24, 40.6], [-4.63, 14.16, 40.08], [0.5, 11.59, 39.32], [-0.84, 9.67, 38.8], [-4.98, 8.34, 38.78], [-5.79, 4.82, 38.12], [-3.77, 11.62, 37.84], [-2.44, 7.81, 36.44], [0.82, 11.21, 35.99], [-6.28, 12.12, 35.38], [-1.99, 13.53, 35.35], [-5.85, 5.16, 34.63], [-3.4, 10.45, 34.22], [-4.81, 8.61, 33.58], [-1.15, 9.8, 33.55], [-4.21, 13.72, 33.0], [-4.2, 2.67, 32.81]], "relaxed_positions_A": [[-5.13, 5.15, 6.78], [-2.57, 7.7, 7.52], [-2.57, 5.14, 9.76], [-5.14, 7.71, 9.76], [-5.13, 5.14, 9.35], [-2.57, 7.7, 12.25], [-5.14, 5.14, 12.93], [-2.57, 7.7, 15.51], [-5.14, 5.14, 16.19], [-5.14, 7.7, 18.53], [-2.57, 5.14, 18.53], [-2.57, 7.7, 18.53], [-5.14, 5.14, 20.88], [-2.57, 7.7, 21.55], [-5.14, 5.14, 24.14], [-2.57, 7.7, 24.81], [-2.64, 5.12, 27.2], [-5.05, 7.8, 27.2], [-5.2, 5.21, 27.52], [-2.38, 7.63, 29.48], [-5.57, 5.36, 30.14], [-5.13, 10.29, 6.78], [-2.57, 12.84, 7.52], [-2.57, 10.27, 9.76], [-5.14, 12.85, 9.76], [-5.13, 10.28, 9.35], [-2.57, 12.84, 12.25], [-5.14, 10.27, 12.93], [-2.57, 12.84, 15.51], [-5.14, 10.27, 16.19], [-5.14, 12.84, 18.53], [-2.57, 10.27, 18.53], [-2.57, 12.84, 18.53], [-5.14, 10.27, 20.88], [-2.57, 12.84, 21.55], [-5.14, 10.27, 24.14], [-2.57, 12.84, 24.81], [-2.52, 10.37, 27.08], [-5.11, 12.84, 27.54], [-5.09, 10.33, 26.8], [-2.42, 12.87, 29.66], [-3.63, 10.1, 30.95], [0.0, 0.01, 6.78], [-7.71, 7.7, 7.52], [-7.71, 5.14, 9.76], [-0.0, 2.57, 9.76], [-10.27, 5.14, 9.35], [-7.7, 7.7, 12.25], [0.0, 0.0, 12.93], [-7.7, 7.7, 15.51], [0.0, 0.0, 16.19], [0.0, 2.57, 18.53], [-7.7, 5.14, 18.53], [-7.7, 7.7, 18.53], [0.0, 0.0, 20.88], [-7.7, 7.7, 21.55], [0.0, 0.0, 24.14], [-7.7, 7.7, 24.81], [-7.75, 5.04, 27.04], [-0.06, 2.51, 27.0], [-5.15, 15.36, 26.79], [-7.85, 7.71, 29.34], [-0.28, 0.82, 30.78], [0.0, 5.15, 6.78], [2.56, 7.7, 7.52], [2.57, 5.14, 9.76], [-0.0, 7.71, 9.76], [0.0, 5.14, 9.35], [2.57, 7.7, 12.25], [0.0, 5.14, 12.93], [2.57, 7.7, 15.51], [0.0, 5.14, 16.19], [0.0, 7.7, 18.53], [2.57, 5.14, 18.53], [2.57, 7.7, 18.53], [0.0, 5.14, 20.88], [2.57, 7.7, 21.55], [0.0, 5.14, 24.14], [2.57, 7.7, 24.81], [-7.63, 10.37, 27.13], [-0.03, 7.73, 27.09], [-0.0, 5.09, 27.37], [2.46, 7.62, 29.52], [-0.01, 5.06, 29.9], [0.0, 10.29, 6.78], [-2.57, 2.57, 7.52], [2.57, 10.27, 9.76], [-5.14, 2.57, 9.76], [0.0, 10.28, 9.35], [-2.57, 2.57, 12.25], [0.0, 10.27, 12.93], [-2.57, 2.57, 15.51], [0.0, 10.27, 16.19], [-5.14, 2.57, 18.53], [2.57, 10.27, 18.53], [-2.57, 2.57, 18.53], [0.0, 10.27, 20.88], [-2.57, 2.57, 21.55], [0.0, 10.27, 24.14], [-2.57, 2.57, 24.81], [2.59, 10.19, 27.13], [0.04, 12.8, 27.38], [0.03, 10.28, 26.82], [-2.57, 2.62, 29.51], [0.55, 9.89, 30.6], [-5.01, 15.25, 57.15], [-7.18, 8.93, 57.03], [-3.69, 4.46, 56.42], [0.43, 5.84, 56.4], [1.8, 7.74, 55.92], [-0.78, 2.6, 55.18], [2.98, 10.97, 54.66], [-8.82, 7.04, 54.66], [-1.95, 6.04, 53.88], [-7.66, 10.37, 53.59], [-6.36, 6.48, 52.07], [-0.67, 2.25, 51.79], [0.14, 5.77, 51.13], [-3.43, 4.54, 51.11], [-2.08, 6.45, 50.59], [-7.22, 9.02, 49.83], [-8.56, 7.1, 49.31], [2.71, 10.91, 49.3], [1.9, 7.39, 48.63], [-1.22, 3.91, 48.35], [-10.21, 5.2, 46.78], [-7.09, 8.67, 46.5], [-3.71, 4.48, 45.84], [0.43, 5.82, 45.83], [1.77, 7.74, 45.3], [-0.8, 2.6, 44.54], [2.99, 10.96, 44.02], [-8.85, 7.05, 44.01], [-1.96, 6.1, 43.34], [-7.64, 10.33, 43.06], [-6.36, 6.48, 41.49], [-0.67, 2.25, 41.21], [0.14, 5.77, 40.55], [-3.43, 4.54, 40.54], [-2.08, 6.45, 40.01], [-7.22, 9.02, 39.25], [-8.56, 7.1, 38.73], [2.71, 10.91, 38.72], [1.9, 7.39, 38.05], [-1.22, 3.91, 37.78], [-5.15, 15.28, 36.37], [-7.27, 8.59, 35.85], [-3.66, 4.67, 35.36], [0.38, 5.75, 35.12], [1.78, 7.68, 34.75], [-0.99, 1.86, 33.77], [2.88, 10.15, 33.22], [-7.76, 7.26, 31.75], [-2.14, 6.5, 32.86], [-7.41, 10.66, 32.43], [-2.44, 7.54, 57.15], [0.52, 11.49, 57.03], [-6.26, 12.16, 56.42], [-2.14, 13.55, 56.4], [-5.91, 5.17, 55.92], [-3.35, 10.3, 55.18], [-4.73, 8.4, 54.66], [-1.12, 9.61, 54.66], [-4.51, 13.75, 53.88], [-5.09, 2.66, 53.59], [1.34, 9.05, 52.07], [-3.24, 9.95, 51.79], [-2.42, 13.47, 51.13], [-5.99, 12.24, 51.11], [-4.65, 14.16, 50.59], [0.48, 11.59, 49.83], [-0.86, 9.67, 49.31], [-5.0, 8.34, 49.3], [-5.81, 4.82, 48.63], [-3.79, 11.61, 48.35], [-2.51, 7.76, 46.78], [0.61, 11.24, 46.5], [-6.28, 12.19, 45.84], [-2.14, 13.53, 45.83], [-5.93, 5.17, 45.3], [-3.37, 10.31, 44.54], [-4.71, 8.39, 44.02], [-1.15, 9.62, 44.01], [-4.52, 13.81, 43.34], [-5.08, 2.63, 43.06], [1.34, 9.05, 41.49], [-3.24, 9.95, 41.21], [-2.42, 13.47, 40.55], [-5.99, 12.24, 40.54], [-4.65, 14.16, 40.01], [0.48, 11.59, 39.25], [-0.86, 9.67, 38.73], [-5.0, 8.34, 38.72], [-5.81, 4.82, 38.05], [-3.79, 11.61, 37.78], [-2.46, 7.8, 36.35], [0.8, 11.24, 35.91], [-6.28, 12.08, 35.35], [-2.01, 13.54, 35.36], [-5.87, 5.16, 34.63], [-3.38, 10.42, 34.19], [-4.82, 8.59, 33.52], [-1.16, 9.78, 33.5], [-4.16, 13.64, 32.87], [-4.23, 2.67, 32.73]], "largest_force_eV_per_A": 0.037}, "notes_on_the_results": {"warnings": ["The slab of Ba₄As₂O carries a field, by which its levels are put 0.26 eV higher at the interface than in its middle. The values are less sure for that.", "In r²SCAN's narrower gaps the two crystals' bands overlap, so charge that passes between them may make the offsets too small.", "The joined cell has rearranged, moving an atom of Ba in Ba₄As₂O by 1.7 Å and an atom of Se in Rb₂Se₃ by 2.0 Å, and another search could end elsewhere.", "The crystals have begun to react or mix, and the values include that. These atoms have lost at least half of their shortest bonds to their own crystal, and are bonded to the other: 2 Ba of Ba₄As₂O (from O to Se), 1 Se of Rb₂Se₃ (from Se to Ba) and 1 Se of Rb₂Se₃ (from Se to As)."]}, "run_times": ["structure search with the learned potential PET-MAD and D3 (205 atoms): 366 s on 16 vCPUs (AMD EPYC).", "r²SCAN+rVV10 potentials and edges of a bulk crystal in our DFT code, 2 runs (7 to 10 atoms): 6 to 10 s each on 16 vCPUs (AMD EPYC).", "HSE06 band edges of a bulk crystal in our DFT code, 2 runs (7 to 10 atoms): 10 to 28 s each on 16 vCPUs (AMD EPYC).", "r²SCAN+rVV10 relaxation of a slab in our DFT code, 3 runs (100 to 205 atoms): 178 to 2,047 s each on 16 vCPUs (AMD EPYC, Intel Xeon).", "r²SCAN+rVV10 single point of a slab in our DFT code, 3 runs (100 to 205 atoms): 62 to 556 s each on 16 vCPUs (AMD EPYC, Intel Xeon)."]}